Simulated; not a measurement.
{"series": "The slip by 1/3[1 -1 0 0] on (0 0 0 1), in the glide set in wurtzite CdS, by normal strain", "what_changes": "the normal strain", "about": "These values are gathered from the members' own records, and the series may have further members that aren't given here. A pair of members is compared in the methods that have both. The methods disagree on it if two put it in opposite orders, each by more than any stated margin, and it's otherwise too close to tell if one is within that margin. Signs are counted likewise. A percentage is null where the mean size is within the margin. Agreement between methods doesn't show that they're right.", "quantities": [{"quantity": "the highest energy on the straight path, in mJ/m²", "methods_and_checks": [{"for": ["−3% of normal strain", "+3% of normal strain"], "about": "r²SCAN relaxed a member in the DFT code, with plane waves and PAW, and any other functional is a single point on that structure, scaled to its own volume but for HSE06 and TASK. The strain lies along the normal, with the plane's lattice held. Every functional's energy is at r²SCAN's constant normal stress, and counts the work done against that, which is most of the strain's effect, so their agreement on it says little. The energy of slip hasn't been checked against measurements. The effect of strain or of carriers hasn't been checked against measurements."}, {"for": ["none"], "about": "r²SCAN relaxed a member in the DFT code, with plane waves and PAW, and any other functional is a single point on that structure, scaled to its own volume but for HSE06 and TASK. The energy of slip hasn't been checked against measurements."}], "members": [{"member": "−3% of normal strain", "r2SCAN": 726.0, "HSE06": 701.0, "PBEsol": 740.0, "LDA": 808.0}, {"member": "none", "r2SCAN": 626.0, "HSE06": 603.0, "PBEsol": 640.0, "LDA": 708.0}, {"member": "+3% of normal strain", "r2SCAN": 540.0, "HSE06": 520.0, "PBEsol": 553.0, "LDA": 619.0}], "agreement": {"margin": 5.0, "all methods": {"on_each_member's_sign": {"agree": 3, "disagree": 0}, "on_each_pair's_order": {"agree": 3, "disagree": 0}}, "HSE06 against r2SCAN": {"on_each_member's_sign": {"agree": 3, "disagree": 0}, "on_each_pair's_order": {"agree": 3, "disagree": 0}, "mean_difference": -22.7, "mean_absolute_difference_as_percent_of_the_mean_size": 3.6, "mean_absolute_difference_in_changes_between_members_as_percent_of_their_mean_size": 2.7}, "PBEsol against r2SCAN": {"on_each_member's_sign": {"agree": 3, "disagree": 0}, "on_each_pair's_order": {"agree": 3, "disagree": 0}, "mean_difference": 13.7, "mean_absolute_difference_as_percent_of_the_mean_size": 2.2, "mean_absolute_difference_in_changes_between_members_as_percent_of_their_mean_size": 0.5}, "LDA against r2SCAN": {"on_each_member's_sign": {"agree": 3, "disagree": 0}, "on_each_pair's_order": {"agree": 3, "disagree": 0}, "mean_difference": 81.0, "mean_absolute_difference_as_percent_of_the_mean_size": 12.8, "mean_absolute_difference_in_changes_between_members_as_percent_of_their_mean_size": 1.6}}}]}